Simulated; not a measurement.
{"formula": "ScAl3Ge3", "space_group": "R-3", "property": "plasma frequency and Fermi velocity", "method": {"name": "r²SCAN", "program": "The DFT code and BoltzTraP2 26.3.1", "known_error": "In our tests on 28 metals, its plasma frequencies missed the measured ones by 13% in the median and were mostly too high, most of all in the magnets Fe and FeSn, at 1.7 and 2.6 times the measured."}, "notes": ["BoltzTraP2 interpolated the bands from 138 irreducible k-points. The sums over the Fermi surface are at 300 K, without spin–orbit coupling. The plasma frequency is Drude's, unscreened. All electrons are taken to have one mean free path λ, which isn't calculated. Correlations that make electrons heavier are left out."], "values": {"plasma_frequency_eV": 2.13, "rms_fermi_velocity_1e5_m_per_s": 4.7, "resistivity_times_mean_free_path_1e-16_ohm_m2": 57.2, "lowest_plasma_frequency_eV": 1.83, "highest_plasma_frequency_eV": 2.26, "resistivity_times_mean_free_path_along_best_axis_1e-16_ohm_m2": 49.2, "resistivity_times_mean_free_path_along_worst_axis_1e-16_ohm_m2": 84.8}, "structure": {"cell": {"a": 7.097, "c": 19.685}, "sites": [["Sc", "6c", 0, 0, 0.1664], ["Al", "18f", 0.0007, 0.3375, 0.2875], ["Ge", "18f", -0.001, 0.3311, 0.755]], "relaxed_in": "r²SCAN", "starting_structure": "a guess, made by putting other elements into another crystal's structure, and relaxing or resizing it with learned potentials"}, "ground_state": {"method": "r²SCAN", "program": "dft", "energy_above_hull_meV_per_atom": 0, "magnetic_order": "none"}, "notes_on_the_results": {"notes": ["The plasma frequency is 2.26 eV in the ab plane and 1.83 along c, with a root mean square of 2.13. On their own k-mesh, these sums have 0.16 states per eV and atom at the Fermi level.", "The resistivity times λ is 49.2 × 10⁻¹⁶ Ω m² in the ab plane and 84.8 along c, with a harmonic mean of 57.2."]}, "run_times": {"this_property": ["r²SCAN single point with band energies, 3 runs (14 atoms, 196 k-points): from 8 s (bands at 56 k-points) to 21 s (bands at 320 k-points) on 16 vCPUs (AMD EPYC), summing to 41 s.", "BoltzTraP2, band interpolation and Boltzmann transport, 2 runs (14 atoms): 4 s (5 bands, 56 irreducible k-points) and 5 s (6 bands, 138 irreducible k-points) on 4 vCPUs (AMD EPYC).", "Together these used 12 vCPU-minutes."]}}